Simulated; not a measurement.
{"series": "Local modes of Mg_Al–N_O(+2) across hosts", "what_changes": "the host", "about": "These values are gathered from the members' own records, and the series may have further members that aren't given here. A pair of members is compared in the methods that have both. The methods disagree on it if two put it in opposite orders, each by more than any stated margin, and it's otherwise too close to tell if one is within that margin. Signs are counted likewise. A percentage is null where the mean size is within the margin. Agreement between methods doesn't show that they're right.", "quantities": [{"quantity": "the harmonic wavenumber of the highest local vibrational mode of the defect's light atoms and their neighbours, in cm⁻¹", "methods_and_checks": ["Plane-wave PAW DFT in VASP, by finite displacements, in cells of 64 to 224 sites. Each method relaxes the defect itself, on one fixed lattice. A mode counts as local only outside the host's phonon bands, so a defect with none may still vibrate faster than one whose mode lies in a gap between them. Another method's value is for the mode that is highest in r²SCAN, though it may not be that method's own highest. It's r²SCAN's value times their ratio, which may be from a smaller cell or fewer k-points. A small v is a vacancy. For modes of heavier atoms, r²SCAN passed a check against 45 measured lines in semiconductors, with none in an oxide. It found no mode for one. Its harmonic values of the rest were 2.0% off on average and 9% at worst, and its changes between defects in one host were 8% off, with the right sign in 269 of the 270 that were over 3%. HSE06 was about 2% off, and PBEsol and RPBE 3 to 4% too low."], "members": [{"member": "rhombohedral LaAlO₃", "note": "In r²SCAN it lies 19% above the host's phonon bands. The light atom with the largest share is N (41%), which is nearest to O at 1.47 Å and O at 1.50 Å.", "r²SCAN": 913.0, "HSE06": 962.0, "PBEsol": 895.0, "RPBE": 886.0}, {"member": "α-Al₂O₃", "note": "In r²SCAN it lies 3% above the host's phonon bands, but so near them that the longest longitudinal optical waves, which the cell lacks, may reach it. The light atom with the largest share is N (58%), which is nearest to O at 1.49 Å and O at 1.50 Å.", "r²SCAN": 907.0, "HSE06": 977.0, "PBEsol": 903.0, "RPBE": 882.0}], "agreement": {"margin": 10.0, "all methods": {"on_each_member's_sign": {"agree": 2, "disagree": 0}, "on_each_pair's_order": {"agree": 0, "disagree": 0, "too_close_to_tell": 1}}, "HSE06 against r²SCAN": {"on_each_member's_sign": {"agree": 2, "disagree": 0}, "on_each_pair's_order": {"agree": 0, "disagree": 0, "too_close_to_tell": 1}, "mean_difference": 59.5, "mean_absolute_difference_as_percent_of_the_mean_size": 6.5, "mean_absolute_difference_in_changes_between_members_as_percent_of_their_mean_size": null}, "PBEsol against r²SCAN": {"on_each_member's_sign": {"agree": 2, "disagree": 0}, "on_each_pair's_order": {"agree": 0, "disagree": 0, "too_close_to_tell": 1}, "mean_difference": -11.0, "mean_absolute_difference_as_percent_of_the_mean_size": 1.2, "mean_absolute_difference_in_changes_between_members_as_percent_of_their_mean_size": null}, "RPBE against r²SCAN": {"on_each_member's_sign": {"agree": 2, "disagree": 0}, "on_each_pair's_order": {"agree": 0, "disagree": 0, "too_close_to_tell": 1}, "mean_difference": -26.0, "mean_absolute_difference_as_percent_of_the_mean_size": 2.9, "mean_absolute_difference_in_changes_between_members_as_percent_of_their_mean_size": null}}}]}